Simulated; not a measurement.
{"material": "I4/mmm Bi₂O₂Se(101) on I4/mmm SnF₄(001)", "family": "junctions of semiconductors and insulators", "design": {"substrate": "SnF4", "film": "Bi2O2Se", "fit": 1}, "method": "One abrupt interface between two stoichiometric slabs in vacuum, at 0 K, with the film strained to the substrate. Indices are on the axes of each space group's standard setting. Each crystal was relaxed beforehand in r²SCAN+rVV10 in VASP. The learned potential PET-MAD ranked its faces and endings, and with D3 chose the arrangement, and but for magnetic metals and some other magnets set the film's thinning and inner displacements and each slab's far face, which DFT holds as they are. r²SCAN+rVV10 in our DFT code (PAW, 480 eV, dipole correction) relaxed up to 6 Å on each side of the interface, and the same atoms of each slab alone, for up to three pairs of endings. The values are those of the pair with the highest work of separation less the cost of its two cuts, which is the potential's less what the bare slabs gain in DFT. Band edges are those of the unstrained bulk crystals in HSE06, plus any spin–orbit shift, lined up by the atoms' potentials in each slab's middle, and followed to the interface along any field there. The spin–orbit shifts of Bi₂O₂Se are HSE06's own, on that build. They're how far the whole zone's edges move, against the mean potential, when the coupling is turned on. The spin–orbit shifts of SnF₄ are from r²SCAN in VASP.", "check_against_measurements": {"summary": "The valence offsets were compared with published measurements on 103 pairs, whatever face was measured, and the conduction offsets on 40, many of them derived from measured gaps. They were 0.91 and 0.93 eV off (root mean square). Half of the valence offsets were within 0.38 eV, but 19 missed by over 1 eV, and the worst by 3.9 eV. Sorted afterwards, those with a face that is said to be made neutral by a partly filled plane, or with a warning of a field, did no better than predicting no change, and those with a gap of over 6 eV were about 1.2 eV off. The work and the dipole are unchecked. About a fifth of the library was added after this comparison: most of its magnets, ordered alloys and semimetals, every crystal of over 24 atoms, and those with Pr, Nd or a noble gas.", "properties": {"valence offset": {"bar": "missed, with a mean error in a change of 0.92 eV, against a bar of 0.35 and 1.76 for predicting no change", "least_change_taken_as_resolved": "0.95 eV"}, "conduction offset": {"bar": "missed, with a mean error in a change of 0.70 eV, against a bar of 0.35 and 1.42 for predicting no change", "least_change_taken_as_resolved": "0.95 eV"}}}, "known_limit": "Our DFT code often warns that a k-mesh, which is shifted off Γ, lacks the crystal's symmetry. For 107 bulk crystals with that warning, the HSE06 gaps were within 0.1 eV of VASP's. Its effect on the slabs is untested.", "warnings": ["Nothing tests how far the two crystals would react in time, or whether this interface could be grown. Other faces, endings or oxygen contents can give very different values."], "caution": "Some of these results are doubtful; see the notes after them.", "substrate": {"formula": "SnF4", "space_group": "I4/mmm", "lattice_lengths_A": [4.065, 4.065, 7.606], "face": "(001)", "cells_in_the_ending": 1, "outer_planes_before_relaxing": "F, SnF₂ at 1.9 Å", "on_the_relaxed_bare_face": "each element's outermost atom lies at a depth of 0.0 Å for F and 1.9 Å for Sn", "hse06_gap_eV": 5.54, "r2scan_rvv10_gap_without_spin_orbit_coupling_eV": 4.07, "spin_orbit_coupling_included": true, "bare_ionisation_energy_eV": 12.5, "bare_electron_affinity_eV": 6.96}, "film": {"formula": "Bi2O2Se", "space_group": "I4/mmm", "lattice_lengths_A": [3.884, 3.884, 12.224], "face": "(101)", "cells_in_the_ending": 1, "outer_planes_before_relaxing": "Bi, O at 0.4 Å, Se at 1.3 Å, O at 2.2 Å", "on_the_relaxed_bare_face": "each element's outermost atom lies at a depth of 0.0 Å for Bi, 0.2 Å for O and 1.0 Å for Se", "note": "The lattice lengths are the unstrained crystal's, and the bare levels the strained film's.", "hse06_gap_eV": 0.86, "r2scan_rvv10_gap_without_spin_orbit_coupling_eV": 0.85, "spin_orbit_coupling_included": true, "bare_ionisation_energy_eV": 4.79, "bare_electron_affinity_eV": 3.93}, "fit": "2 cells of Bi₂O₂Se(101) on 3 of SnF₄(001), with [010] along [100], in 49.6 Å² and 135 atoms; the film is strained by +4.6% and −4.9% in the plane and +0.2% along its normal", "values": {"valence_offset_eV": 5.21, "conduction_offset_eV": 0.52, "work_of_separation_J_per_m2": 0.3, "shortest_distance_across_A": 2.86, "interface_dipole_eV": -2.51, "alignment": "staggered (type II), with the lower conduction edge in SnF₄ and the higher valence edge in Bi₂O₂Se"}, "standard_errors": {"valence_offset_eV": 0.2, "conduction_offset_eV": 0.2, "interface_dipole_eV": 0.2}, "definitions": {"valence_offset_eV": "The film's valence edge less the substrate's.", "conduction_offset_eV": "The film's conduction edge less the substrate's.", "work_of_separation_J_per_m2": "The energy to part the interface into two relaxed slabs, with the film still strained.", "shortest_distance_across_A": "The shortest distance between an atom of the substrate and one of the film.", "interface_dipole_eV": "How far joining raises the film's levels against the substrate's, from where a common vacuum level puts them.", "standard_errors": "Rough allowances for tied endings, a field in a slab, charge in r²SCAN's bands or a semimetal's gap on the k-mesh. They aren't statistical, and leave out the method's own error."}, "search": ["the learned potential PET-MAD, with D3's dispersion, relaxed 32 placings, and has a work of separation of 0.56 J/m² for this one", "SnF₄ ends, before relaxing and in one cell of its face, in F, SnF₂ at 1.9 Å", "Bi₂O₂Se ends, before relaxing and in one cell of its face, in Bi, O at 0.4 Å, Se at 1.3 Å, O at 2.2 Å"], "other_endings": [], "bonding": "shortest distance across 2.86 Å (Bi–F, the film's atom first); contacts within 1.17 times their covalent radii and 0.7 Å of both atoms' shortest: none", "structure": {"cell_A": [[4.065, 0.0, 0.0], [0.0, 12.194, 0.0], [0.0, 0.0, 56.0]], "symbols": "F Sn F F F F Sn F F F F Sn F F F F Sn F F F F Sn F F F F Sn F F F F Sn F F F F Sn F F F F Sn F F F F Sn F F F F Sn F F F F Sn F F F F Sn F F F F Sn F F F F Sn F F F Bi O Se O Bi Bi O Se O Bi Bi O Se O Bi Bi O Se O Bi Bi O Se O Bi Bi O Se O Bi Bi O Se O Bi Bi O Se O Bi Bi O Se O Bi Bi O Se O Bi Bi O Se O Bi Bi O Se O Bi", "substrate_atoms": 75, "positions_from_the_learned_potential_A": [[4.05, 0.0, 6.96], [4.06, 12.19, 8.84], [4.06, 2.03, 8.83], [2.03, 12.19, 8.83], [4.06, 4.07, 10.73], [2.03, 2.03, 10.86], [2.03, 2.03, 12.76], [2.03, 0.0, 12.76], [0.0, 2.03, 12.76], [2.03, 2.03, 14.66], [0.0, 0.0, 14.66], [0.0, 0.0, 16.56], [0.0, 2.03, 16.56], [2.03, 0.0, 16.56], [4.06, 4.06, 18.46], [2.03, 2.03, 18.46], [2.03, 2.03, 20.36], [2.03, 0.0, 20.36], [0.0, 2.03, 20.36], [2.03, 2.04, 22.28], [0.0, 12.16, 22.3], [0.01, 0.01, 24.18], [4.06, 2.05, 24.24], [2.04, 12.17, 24.29], [4.05, 4.03, 26.04], [4.05, 4.07, 6.96], [4.06, 4.06, 8.84], [4.06, 6.09, 8.83], [2.03, 4.06, 8.83], [4.06, 8.13, 10.73], [2.03, 6.1, 10.86], [2.03, 6.1, 12.76], [2.03, 4.06, 12.76], [0.0, 6.1, 12.76], [2.03, 6.1, 14.66], [0.0, 4.06, 14.66], [0.0, 4.06, 16.56], [0.0, 6.1, 16.56], [2.03, 4.06, 16.56], [4.06, 8.13, 18.46], [2.03, 6.1, 18.46], [2.03, 6.1, 20.36], [2.03, 4.06, 20.36], [0.0, 6.1, 20.36], [2.03, 6.12, 22.28], [4.06, 4.09, 22.25], [4.06, 4.08, 24.13], [0.0, 6.11, 24.27], [2.03, 4.09, 24.26], [0.02, 8.08, 26.05], [4.05, 8.13, 6.96], [4.06, 8.13, 8.84], [4.06, 10.16, 8.83], [2.03, 8.13, 8.83], [4.06, 0.0, 10.73], [2.03, 10.16, 10.86], [2.03, 10.16, 12.76], [2.03, 8.13, 12.76], [0.0, 10.16, 12.76], [2.03, 10.16, 14.66], [0.0, 8.13, 14.66], [0.0, 8.13, 16.56], [0.0, 10.16, 16.56], [2.03, 8.13, 16.56], [4.06, 12.19, 18.46], [2.03, 10.16, 18.46], [2.03, 10.16, 20.36], [2.03, 8.13, 20.36], [0.0, 10.16, 20.36], [2.03, 10.15, 22.28], [0.0, 8.15, 22.26], [0.01, 8.14, 24.13], [0.01, 10.16, 24.36], [2.05, 8.14, 24.32], [0.0, 0.12, 26.08], [3.82, 5.34, 49.04], [2.04, 4.13, 48.87], [0.12, 1.18, 48.0], [4.06, 4.51, 47.06], [1.93, 3.34, 46.88], [4.0, 6.21, 45.42], [2.01, 5.01, 45.16], [4.04, 2.16, 44.25], [4.04, 5.45, 43.33], [2.01, 4.31, 43.0], [2.01, 1.11, 41.8], [2.01, 6.07, 41.47], [4.04, 3.28, 40.55], [4.04, 6.57, 39.62], [2.01, 5.43, 39.29], [2.01, 2.23, 38.1], [4.04, 1.09, 37.77], [4.04, 4.4, 36.84], [2.01, 1.59, 35.91], [2.01, 6.55, 35.58], [2.01, 3.34, 34.39], [4.04, 2.21, 34.06], [0.03, 5.48, 33.22], [2.04, 2.65, 32.24], [3.92, 1.45, 31.94], [1.95, 4.3, 30.5], [0.02, 3.14, 30.33], [0.15, 6.5, 29.48], [2.06, 3.5, 28.54], [3.87, 2.32, 28.31], [1.78, 11.44, 49.04], [0.01, 10.23, 48.87], [2.15, 7.27, 48.0], [2.03, 10.61, 47.06], [3.96, 9.44, 46.88], [1.97, 0.11, 45.42], [4.04, 11.1, 45.16], [2.01, 8.26, 44.25], [2.01, 11.55, 43.33], [4.04, 10.41, 43.0], [4.04, 7.2, 41.8], [4.04, 12.17, 41.47], [2.01, 9.37, 40.55], [2.01, 0.47, 39.62], [4.04, 11.53, 39.29], [4.04, 8.32, 38.1], [2.01, 7.19, 37.77], [2.01, 10.49, 36.84], [4.04, 7.69, 35.91], [4.04, 0.45, 35.58], [4.04, 9.44, 34.39], [2.01, 8.31, 34.06], [2.06, 11.59, 33.23], [0.0, 8.74, 32.25], [1.89, 7.55, 31.94], [3.95, 10.42, 30.51], [2.03, 9.24, 30.34], [2.17, 0.41, 29.49], [0.01, 9.63, 28.55], [1.77, 8.43, 28.32]], "relaxed_positions_A": [[4.05, 0.0, 6.96], [4.06, 12.19, 8.84], [4.06, 2.03, 8.83], [2.03, 12.19, 8.83], [4.06, 4.07, 10.73], [2.03, 2.03, 10.86], [2.03, 2.03, 12.76], [2.03, 0.0, 12.76], [0.0, 2.03, 12.76], [2.03, 2.03, 14.66], [0.0, 0.0, 14.66], [0.0, 0.0, 16.56], [0.0, 2.03, 16.56], [2.03, 0.0, 16.56], [4.06, 4.06, 18.46], [2.03, 2.03, 18.46], [2.03, 2.03, 20.36], [2.03, 0.0, 20.36], [0.0, 2.03, 20.36], [2.03, 2.03, 22.26], [-0.0, 12.17, 22.3], [-0.0, 0.01, 24.19], [4.06, 2.04, 24.2], [2.03, 12.18, 24.27], [4.04, 4.02, 26.04], [4.05, 4.07, 6.96], [4.06, 4.06, 8.84], [4.06, 6.09, 8.83], [2.03, 4.06, 8.83], [4.06, 8.13, 10.73], [2.03, 6.1, 10.86], [2.03, 6.1, 12.76], [2.03, 4.06, 12.76], [0.0, 6.1, 12.76], [2.03, 6.1, 14.66], [0.0, 4.06, 14.66], [0.0, 4.06, 16.56], [0.0, 6.1, 16.56], [2.03, 4.06, 16.56], [4.06, 8.13, 18.46], [2.03, 6.1, 18.46], [2.03, 6.1, 20.36], [2.03, 4.06, 20.36], [0.0, 6.1, 20.36], [2.03, 6.11, 22.27], [4.06, 4.08, 22.25], [4.05, 4.07, 24.14], [-0.0, 6.1, 24.24], [2.02, 4.08, 24.23], [0.02, 8.08, 26.06], [4.05, 8.13, 6.96], [4.06, 8.13, 8.84], [4.06, 10.16, 8.83], [2.03, 8.13, 8.83], [4.06, 0.0, 10.73], [2.03, 10.16, 10.86], [2.03, 10.16, 12.76], [2.03, 8.13, 12.76], [0.0, 10.16, 12.76], [2.03, 10.16, 14.66], [0.0, 8.13, 14.66], [0.0, 8.13, 16.56], [0.0, 10.16, 16.56], [2.03, 8.13, 16.56], [4.06, 12.19, 18.46], [2.03, 10.16, 18.46], [2.03, 10.16, 20.36], [2.03, 8.13, 20.36], [0.0, 10.16, 20.36], [2.03, 10.15, 22.27], [0.0, 8.15, 22.26], [0.01, 8.14, 24.15], [0.0, 10.17, 24.32], [2.04, 8.15, 24.28], [-0.0, 0.13, 26.08], [3.82, 5.34, 49.03], [2.04, 4.13, 48.86], [0.12, 1.17, 47.99], [4.07, 4.51, 47.05], [1.93, 3.34, 46.87], [4.0, 6.21, 45.41], [2.01, 5.0, 45.15], [4.04, 2.16, 44.24], [4.04, 5.45, 43.32], [2.01, 4.31, 42.99], [2.01, 1.1, 41.79], [2.01, 6.07, 41.46], [4.04, 3.27, 40.54], [4.04, 6.57, 39.61], [2.01, 5.43, 39.28], [2.01, 2.22, 38.09], [4.04, 1.09, 37.76], [4.04, 4.39, 36.83], [2.01, 1.59, 35.9], [2.01, 6.55, 35.57], [2.01, 3.34, 34.38], [4.04, 2.21, 34.05], [0.04, 5.47, 33.19], [2.03, 2.64, 32.22], [3.97, 1.47, 31.95], [1.94, 4.3, 30.46], [0.02, 3.15, 30.31], [0.15, 6.49, 29.4], [2.06, 3.48, 28.5], [3.88, 2.3, 28.32], [1.79, 11.43, 49.03], [0.01, 10.23, 48.86], [2.16, 7.27, 47.99], [2.03, 10.61, 47.05], [3.96, 9.44, 46.87], [1.97, 0.11, 45.41], [4.05, 11.1, 45.15], [2.01, 8.25, 44.24], [2.01, 11.55, 43.32], [4.04, 10.41, 42.99], [4.04, 7.2, 41.79], [4.04, 12.16, 41.46], [2.01, 9.37, 40.54], [2.01, 0.47, 39.61], [4.04, 11.53, 39.28], [4.04, 8.32, 38.09], [2.01, 7.18, 37.76], [2.01, 10.49, 36.83], [4.04, 7.69, 35.9], [4.04, 0.45, 35.57], [4.04, 9.44, 34.38], [2.01, 8.3, 34.05], [2.06, 11.58, 33.2], [-0.0, 8.73, 32.23], [1.92, 7.56, 31.95], [3.95, 10.42, 30.49], [2.03, 9.25, 30.33], [2.15, 0.39, 29.42], [0.0, 9.63, 28.52], [1.78, 8.45, 28.32]], "largest_force_eV_per_A": 0.014}, "notes_on_the_results": {"warnings": ["The slab of Bi₂O₂Se carries a field, by which its levels are put 0.16 eV higher at the interface than in its middle. The values are less sure for that.", "In r²SCAN's narrower gaps the two crystals' bands overlap, so charge that passes between them may make the offsets too small.", "The comparison with measurements had no search of the whole zone, and took every spin–orbit shift from r²SCAN, so it doesn't test how the edges of Bi₂O₂Se are found here."]}, "run_times": ["structure search with the learned potential PET-MAD and D3 (135 atoms): 641 s on 16 vCPUs (AMD EPYC).", "r²SCAN+rVV10 potentials and edges of a bulk crystal in our DFT code, 2 runs (5 atoms): 5 s each on 16 vCPUs (AMD EPYC).", "HSE06 band edges of a bulk crystal in our DFT code, 2 runs (5 atoms): 6 s each on 16 vCPUs (AMD EPYC).", "r²SCAN+rVV10 relaxation of a slab in our DFT code, 3 runs (60 to 135 atoms): 55 to 569 s each on 16 vCPUs (AMD EPYC, Intel Xeon).", "r²SCAN+rVV10 single point of a slab in our DFT code, 3 runs (60 to 135 atoms): 41 to 440 s each on 16 vCPUs (AMD EPYC, Intel Xeon).", "HSE06 band edges of SnF₄, at listed points and over the zone, in our DFT code (5 atoms): 9 s on 16 vCPUs (AMD EPYC).", "HSE06 band edges of Bi₂O₂Se, at listed points and over the zone, in our DFT code (5 atoms): 14 s on 16 vCPUs (AMD EPYC).", "HSE06 band edges of Bi₂O₂Se over the zone, without and with spin–orbit coupling, each started from r²SCAN, in our DFT code (5 atoms): 34 s on 16 vCPUs (Intel Xeon)."]}